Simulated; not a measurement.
{"material": "P4₁2₁2 Ti₅Si₄(100) on P6₃mc CdBr₂(0001) [4H polytype]", "family": "metals on semiconductors and insulators", "design": {"substrate": "CdBr2", "film": "Ti5Si4", "fit": 1}, "method": "One abrupt interface between two stoichiometric slabs in vacuum, at 0 K, with the film strained to the substrate. Indices are on the axes of each space group's standard setting. Each crystal was relaxed beforehand in r²SCAN+rVV10 in VASP. The learned potential PET-MAD ranked its faces and endings, and with D3 chose the arrangement, and but for magnetic metals and some other magnets set the film's thinning and inner displacements and each slab's far face, which DFT holds as they are. r²SCAN+rVV10 in our DFT code (PAW, 480 eV, dipole correction) relaxed up to 6 Å on each side of the interface, and the same atoms of each slab alone, for up to three pairs of endings. The values are those of the pair with the highest work of separation less the cost of its two cuts, which is the potential's less what the bare slabs gain in DFT. Band edges are those of the unstrained bulk crystals in HSE06, plus any spin–orbit shift from r²SCAN in VASP, lined up by the atoms' potentials in each slab's middle, and followed to the interface along any field there.", "check_against_measurements": {"summary": "The barriers were compared with published measurements on 249 pairs, whatever face was measured and with a pair's two barriers related by its measured gap, and were 0.45 eV off for electrons and 0.53 for holes (root mean square), with the largest misses on wide gaps. Their differences between two substrates under one metal beat predicting none, though for electrons only narrowly without the gaps of over 5 eV, but those between two metals on one substrate didn't: they were 0.44 eV off against 0.38, though 70% of those measured at 0.2 eV or more had the right sign. The works were compared with those of 62 pairs, mostly from liquid drops on ceramics or glass and then raised by 28% (the median by which the solid metals' calculated surface energies exceed their liquids' measured surface tensions), and were 0.76 J/m² too high on average, most of all on nitrides, SiC and diamond, and their differences were worse than predicting none (1.04 against 0.54 J/m²). The dipole is unchecked. Where two metals' barriers were calculated to differ by 0.65 eV or more, the measured difference was typically a third of that, so a ranking of metals is the calculation's, and may not hold in real contacts. The 25 electron barriers that were calculated at 0.6 eV or less, with 1.5 eV or more for holes, were 0.5 eV too low on average. About a fifth of the library was added after this comparison: most of its magnets, ordered alloys and semimetals, every crystal of over 24 atoms, and those with Pr, Nd or a noble gas. Eleven electron barriers with those metals, seven of them Cr's, were then 0.77 eV off, or 0.43 without Cr on BN, which was 2.2 eV too low. Three more were stopped unfinished.", "properties": {"electron barrier": {"bar": "missed, with an error in a change of substrate of 0.63 eV, against a bar of 0.40 and 1.31 for predicting no change", "least_change_taken_as_resolved": "0.65 eV"}, "hole barrier": {"bar": "missed, with an error in a change of substrate of 0.80 eV, against a bar of 0.40 and 1.71 for predicting no change", "least_change_taken_as_resolved": "0.8 eV"}}, "failed": {"a barrier's change between two metals on one substrate": "an error of 0.44 eV, against a bar of 0.40 and 0.38 for predicting no change", "work of separation": "an error in a change of 1.04 J/m², against a bar of 0.45 and 0.54 for predicting no change"}}, "known_limit": "Against measurements of liquid metals on crystals with a gap, this method's works of separation did worse than predicting no change. They are those of ideal, clean faces, and can be many times the measured ones, above all on diamond, SiC and nitrides.", "warnings": ["Only those faces of Ti₅Si₄ that have small cells were tried, so it may have one of lower energy.", "Nothing tests how far the two crystals would react in time, or whether this interface could be grown. Other faces, endings or oxygen contents can give very different values."], "caution": "Some of these results are doubtful; see the notes after them.", "substrate": {"formula": "CdBr2", "space_group": "P6_3mc", "lattice_lengths_A": [3.99, 3.99, 12.612], "face": "(0001)", "cells_in_the_ending": 1, "outer_planes_before_relaxing": "Br, Cd at 1.6 Å", "on_the_relaxed_bare_face": "each element's outermost atom lies at a depth of 0.0 Å for Br and 1.6 Å for Cd", "hse06_gap_eV": 3.89, "r2scan_rvv10_gap_without_spin_orbit_coupling_eV": 3.42, "spin_orbit_coupling_included": true, "bare_ionisation_energy_eV": 7.82, "bare_electron_affinity_eV": 3.94}, "film": {"formula": "Ti5Si4", "space_group": "P4_12_12", "lattice_lengths_A": [6.679, 6.679, 12.144], "face": "(100)", "cells_in_the_ending": 1, "outer_planes_before_relaxing": "Ti₂Si, Ti₂Si at 0.4 Å, Ti₃Si at 1.3 Å, Si₂ at 1.7 Å", "on_the_relaxed_bare_face": "each element's outermost atom lies at a depth of 0.0 Å for Si and 0.4 Å for Ti", "note": "The lattice lengths are the unstrained crystal's, and the bare levels the strained film's.", "bare_work_function_eV": 3.91}, "fit": "1 cell of Ti₅Si₄(100) on 6 of CdBr₂(0001), with [010] along [1-100], in 82.7 Å² and 144 atoms; the film is strained by +3.5% and −1.4% in the plane and −0.6% along its normal", "values": {"electron_barrier_eV": 0.78, "hole_barrier_eV": 3.11, "work_of_separation_J_per_m2": 1.01, "shortest_distance_across_A": 2.48, "interface_dipole_eV": -0.81}, "standard_errors": {}, "definitions": {"electron_barrier_eV": "The substrate's conduction edge less the Fermi level.", "hole_barrier_eV": "The Fermi level less the substrate's valence edge.", "work_of_separation_J_per_m2": "The energy to part the interface into two relaxed slabs, with the film still strained.", "shortest_distance_across_A": "The shortest distance between an atom of the substrate and one of the film.", "interface_dipole_eV": "How far joining raises the film's levels against the substrate's, from where a common vacuum level puts them."}, "search": ["the learned potential PET-MAD, with D3's dispersion, relaxed 48 placings of 3 pairs of endings, and has a work of separation of 1.21 J/m² for this one", "CdBr₂ ends, before relaxing and in one cell of its face, in Br, Cd at 1.6 Å", "Ti₅Si₄ ends, before relaxing and in one cell of its face, in Ti₂Si, Ti₂Si at 0.4 Å, Ti₃Si at 1.3 Å, Si₂ at 1.7 Å", "this CdBr₂ is the 4H polytype, with four planes of anions to a repeat", "Ti₅Si₄ is chiral, and the search may have laid it in either hand"], "other_endings": ["in the same DFT with Ti₅Si₄ ending in Si, Ti₂ at 0.3 Å, Ti₃Si at 1.3 Å, Si₂ at 1.7 Å (the cut goes through a plane of Ti₄Si, and leaves it partly filled, with Ti₂), which ranks 0.53 J/m² behind: electron barrier 0.11 eV, hole barrier 3.78 eV, dipole +0.20 eV and work of separation 0.34 J/m², with a bare work function of 4.24 eV for Ti₅Si₄ and Ti–Br nearest across (its joined cell's furthest atom, of Ti, moved 0.33 Å; less sure, for charge in r²SCAN's own bands)", "in the same DFT with Ti₅Si₄ ending in Ti₃Si, Si₂ at 0.4 Å, TiSi₂ at 1.1 Å, Ti₂Si at 1.4 Å, which ranks 0.53 J/m² behind: electron barrier 0.05 eV, hole barrier 3.84 eV, dipole −0.13 eV and work of separation 0.48 J/m², with a bare work function of 3.85 eV for Ti₅Si₄ and Ti–Br nearest across (its joined cell's furthest atom, of Ti, moved 0.40 Å; less sure, for charge in r²SCAN's own bands)"], "bonding": "shortest distance across 2.48 Å (Si–Cd, the film's atom first); contacts within 1.17 times their covalent radii and 0.7 Å of both atoms' shortest: Si–Cd 1.2 per nm² at 2.48 Å, Ti–Br 14.5 per nm² at 2.58–3.13 Å", "structure": {"cell_A": [[0.0, 6.911, 0.0], [-11.97, 0.0, 0.0], [0.0, 0.0, 50.4]], "symbols": "Br Cd Br Br Cd Br Br Cd Br Br Cd Br Br Cd Br Br Cd Br Br Cd Br Br Cd Br Br Cd Br Br Cd Br Br Cd Br Br Cd Br Br Cd Br Br Cd Br Br Cd Br Br Cd Br Br Cd Br Br Cd Br Br Cd Br Br Cd Br Br Cd Br Br Cd Br Br Cd Br Br Cd Br Si Ti Ti Ti Si Si Si Si Ti Ti Ti Si Si Ti Ti Ti Ti Si Si Ti Ti Ti Si Si Si Si Ti Ti Ti Si Si Ti Ti Ti Ti Si Si Ti Ti Ti Si Si Si Si Ti Ti Ti Si Si Ti Ti Ti Ti Si Si Ti Ti Ti Si Si Si Si Ti Ti Ti Si Si Ti Ti Ti Ti Si", "substrate_atoms": 72, "positions_from_the_learned_potential_A": [[-7.98, 2.3, 6.64], [-5.98, 1.15, 8.2], [-7.98, 6.91, 9.76], [-5.98, 1.15, 12.9], [-7.98, 2.3, 14.47], [-7.98, 0.0, 16.04], [-7.98, 2.3, 19.21], [-5.98, 1.15, 20.78], [-7.98, 0.0, 22.35], [-5.85, 1.45, 25.87], [-7.92, 2.03, 27.66], [-7.54, 6.22, 28.42], [-9.97, 5.75, 6.64], [-7.98, 4.6, 8.2], [-9.97, 3.45, 9.76], [-7.98, 4.61, 12.9], [-9.97, 5.76, 14.47], [-9.97, 3.46, 16.04], [-9.97, 5.76, 19.21], [-7.98, 4.61, 20.78], [-9.97, 3.46, 22.35], [-8.09, 4.16, 25.44], [-9.86, 5.44, 27.04], [-9.8, 3.54, 29.09], [-3.99, 2.3, 6.64], [-1.99, 1.15, 8.2], [-3.99, 6.91, 9.76], [-2.0, 1.15, 12.9], [-3.99, 2.3, 14.47], [-3.99, 0.0, 16.04], [-3.99, 2.3, 19.21], [-2.0, 1.15, 20.78], [-3.99, 0.0, 22.35], [-2.01, 0.98, 25.17], [-3.39, 2.47, 26.9], [-4.42, 5.1, 30.29], [-5.98, 5.75, 6.64], [-3.99, 4.6, 8.2], [-5.98, 3.45, 9.76], [-3.99, 4.61, 12.9], [-5.98, 5.76, 14.47], [-5.98, 3.46, 16.04], [-5.98, 5.76, 19.21], [-3.99, 4.61, 20.78], [-5.98, 3.46, 22.35], [-3.85, 4.78, 25.59], [-6.11, 5.73, 26.16], [-5.99, 2.22, 29.75], [-11.97, 2.3, 6.64], [-9.97, 1.15, 8.2], [-11.97, 6.91, 9.76], [-9.97, 1.15, 12.9], [-0.0, 2.3, 14.47], [0.0, 0.0, 16.04], [-0.0, 2.3, 19.21], [-9.97, 1.15, 20.78], [0.0, 0.0, 22.35], [-9.98, 1.07, 26.06], [-0.38, 2.31, 26.72], [-10.53, 0.34, 30.12], [-1.99, 5.75, 6.64], [-11.97, 4.6, 8.2], [-2.0, 3.45, 9.76], [-0.0, 4.61, 12.9], [-2.0, 5.76, 14.47], [-2.0, 3.46, 16.04], [-2.0, 5.76, 19.21], [-0.0, 4.61, 20.78], [-2.0, 3.46, 22.35], [-0.01, 4.75, 25.73], [-1.75, 3.02, 29.07], [-2.13, 0.42, 30.19], [-2.72, 0.3, 43.76], [-8.18, 1.41, 43.76], [-9.32, 5.24, 43.35], [-3.52, 2.75, 43.6], [-4.27, 5.45, 43.53], [-10.55, 0.74, 43.33], [-11.66, 3.86, 42.84], [-5.79, 1.74, 42.91], [-6.63, 6.2, 42.67], [-1.05, 1.54, 42.32], [-1.98, 5.01, 42.52], [-7.57, 3.52, 42.5], [-8.82, 0.21, 41.7], [-5.13, 3.97, 41.62], [-3.99, 0.55, 41.39], [-9.94, 2.63, 41.38], [-11.13, 6.0, 41.45], [-2.83, 2.99, 41.19], [-1.55, 6.43, 40.54], [-8.04, 5.03, 40.52], [-6.94, 1.5, 40.44], [-0.59, 3.8, 40.32], [-11.8, 1.2, 40.11], [-5.64, 5.94, 40.14], [-4.55, 2.55, 39.55], [-10.32, 4.69, 39.46], [-9.57, 0.36, 39.26], [-3.2, 4.97, 39.2], [-2.14, 1.6, 39.15], [-8.61, 2.99, 39.1], [-7.32, 6.39, 38.47], [-11.02, 2.57, 38.2], [-0.2, 6.07, 38.18], [-6.2, 3.94, 38.17], [-5.02, 0.54, 38.15], [-1.35, 3.62, 37.88], [-2.63, 0.12, 37.22], [-8.11, 1.52, 37.19], [-9.17, 5.06, 37.14], [-3.58, 2.75, 37.04], [-4.35, 5.32, 36.87], [-10.51, 0.59, 36.8], [-11.6, 4.06, 36.23], [-5.81, 1.87, 36.2], [-6.57, 6.21, 36.01], [-0.96, 1.6, 35.87], [-2.05, 4.98, 35.84], [-7.52, 3.58, 35.81], [-8.82, 0.17, 35.13], [-5.12, 3.97, 34.9], [-3.96, 0.49, 34.92], [-9.95, 2.63, 34.84], [-11.12, 6.05, 34.8], [-2.81, 2.92, 34.58], [-1.59, 6.5, 33.93], [-8.01, 5.04, 33.87], [-6.96, 1.5, 33.88], [-0.57, 3.82, 33.77], [-11.78, 1.29, 33.48], [-5.61, 6.01, 33.55], [-4.55, 2.39, 33.0], [-10.28, 4.65, 32.81], [-9.54, 0.4, 32.61], [-3.29, 4.82, 32.78], [-2.13, 1.67, 32.45], [-8.64, 2.89, 32.47], [-7.23, 6.51, 31.91], [-11.07, 2.64, 31.45], [-0.2, 6.15, 31.82], [-6.16, 3.99, 31.88], [-4.92, 0.45, 31.5], [-1.32, 3.92, 31.36]], "relaxed_positions_A": [[-7.98, 2.3, 6.64], [-5.98, 1.15, 8.2], [-7.98, 6.91, 9.76], [-5.98, 1.15, 12.9], [-7.98, 2.3, 14.47], [-7.98, 0.0, 16.04], [-7.98, 2.3, 19.21], [-5.98, 1.15, 20.78], [-7.98, 0.0, 22.35], [-5.87, 1.47, 25.81], [-7.88, 2.02, 27.65], [-7.49, 6.19, 28.39], [-9.97, 5.75, 6.64], [-7.98, 4.6, 8.2], [-9.97, 3.45, 9.76], [-7.98, 4.61, 12.9], [-9.97, 5.76, 14.47], [-9.97, 3.46, 16.04], [-9.97, 5.76, 19.21], [-7.98, 4.61, 20.78], [-9.97, 3.46, 22.35], [-8.08, 4.19, 25.39], [-9.83, 5.43, 27.04], [-9.74, 3.54, 29.06], [-3.99, 2.3, 6.64], [-1.99, 1.15, 8.2], [-3.99, 6.91, 9.76], [-2.0, 1.15, 12.9], [-3.99, 2.3, 14.47], [-3.99, 0.0, 16.04], [-3.99, 2.3, 19.21], [-2.0, 1.15, 20.78], [-3.99, 0.0, 22.35], [-2.0, 1.05, 25.2], [-3.46, 2.51, 26.99], [-4.42, 5.1, 30.26], [-5.98, 5.75, 6.64], [-3.99, 4.6, 8.2], [-5.98, 3.45, 9.76], [-3.99, 4.61, 12.9], [-5.98, 5.76, 14.47], [-5.98, 3.46, 16.04], [-5.98, 5.76, 19.21], [-3.99, 4.61, 20.78], [-5.98, 3.46, 22.35], [-3.84, 4.78, 25.53], [-6.09, 5.75, 26.14], [-6.05, 2.24, 29.73], [-11.97, 2.3, 6.64], [-9.97, 1.15, 8.2], [-11.97, 6.91, 9.76], [-9.97, 1.15, 12.9], [0.0, 2.3, 14.47], [0.0, 0.0, 16.04], [0.0, 2.3, 19.21], [-9.97, 1.15, 20.78], [0.0, 0.0, 22.35], [-9.92, 1.07, 26.06], [-0.33, 2.27, 26.86], [-10.49, 0.35, 30.13], [-1.99, 5.75, 6.64], [-11.97, 4.6, 8.2], [-2.0, 3.45, 9.76], [0.0, 4.61, 12.9], [-2.0, 5.76, 14.47], [-2.0, 3.46, 16.04], [-2.0, 5.76, 19.21], [0.0, 4.61, 20.78], [-2.0, 3.46, 22.35], [-0.03, 4.75, 25.79], [-1.77, 3.02, 29.08], [-2.07, 0.38, 30.2], [-2.72, 0.3, 43.78], [-8.18, 1.41, 43.78], [-9.32, 5.23, 43.36], [-3.52, 2.74, 43.61], [-4.27, 5.45, 43.55], [-10.55, 0.73, 43.35], [-11.66, 3.85, 42.86], [-5.8, 1.73, 42.92], [-6.63, 6.19, 42.69], [-1.05, 1.53, 42.34], [-1.98, 5.01, 42.54], [-7.58, 3.52, 42.51], [-8.82, 0.21, 41.71], [-5.13, 3.96, 41.63], [-4.0, 0.54, 41.41], [-9.95, 2.62, 41.4], [-11.13, 5.99, 41.47], [-2.83, 2.99, 41.2], [-1.56, 6.42, 40.55], [-8.04, 5.02, 40.54], [-6.94, 1.49, 40.46], [-0.59, 3.79, 40.34], [-11.8, 1.2, 40.12], [-5.65, 5.94, 40.15], [-4.55, 2.54, 39.57], [-10.33, 4.69, 39.48], [-9.57, 0.35, 39.27], [-3.21, 4.96, 39.22], [-2.15, 1.59, 39.16], [-8.61, 2.98, 39.11], [-7.33, 6.39, 38.48], [-11.03, 2.57, 38.21], [-0.21, 6.07, 38.2], [-6.2, 3.94, 38.18], [-5.02, 0.54, 38.16], [-1.36, 3.62, 37.89], [-2.64, 0.11, 37.24], [-8.12, 1.51, 37.2], [-9.18, 5.05, 37.16], [-3.59, 2.74, 37.05], [-4.36, 5.31, 36.88], [-10.51, 0.58, 36.82], [-11.6, 4.06, 36.24], [-5.82, 1.88, 36.21], [-6.57, 6.2, 36.02], [-0.96, 1.6, 35.87], [-2.05, 4.97, 35.85], [-7.53, 3.57, 35.81], [-8.83, 0.17, 35.15], [-5.11, 3.97, 34.91], [-3.95, 0.5, 34.89], [-9.97, 2.61, 34.86], [-11.13, 6.04, 34.79], [-2.82, 2.9, 34.59], [-1.6, 6.48, 33.92], [-8.02, 5.04, 33.86], [-6.95, 1.5, 33.88], [-0.57, 3.82, 33.77], [-11.79, 1.28, 33.49], [-5.62, 6.02, 33.57], [-4.57, 2.38, 32.99], [-10.28, 4.64, 32.8], [-9.54, 0.43, 32.62], [-3.32, 4.78, 32.79], [-2.13, 1.67, 32.44], [-8.64, 2.91, 32.48], [-7.24, 6.51, 31.92], [-11.07, 2.64, 31.43], [-0.18, 6.16, 31.8], [-6.15, 4.04, 31.87], [-4.94, 0.41, 31.48], [-1.34, 3.92, 31.36]], "largest_force_eV_per_A": 0.03}, "notes_on_the_results": {"warnings": ["The joined cell has rearranged, moving an atom of Br in CdBr₂ by 3.4 Å, and another search could end elsewhere.", "The crystals have begun to react or mix, and the values include that. These atoms have lost at least half of their shortest bonds to their own crystal, and are bonded to the other: 4 Br of CdBr₂ (from Cd to Ti) and 1 Cd of CdBr₂ (from Br to Si)."]}, "run_times": ["structure search with the learned potential PET-MAD and D3 (144 atoms): 283 s on 16 vCPUs (AMD EPYC).", "r²SCAN+rVV10 potentials and edges of a bulk crystal in our DFT code (6 atoms): 5 s on 16 vCPUs (AMD EPYC).", "HSE06 band edges of a bulk crystal in our DFT code (6 atoms): 9 s on 16 vCPUs (AMD EPYC).", "r²SCAN+rVV10 relaxation of a slab in our DFT code, 7 runs (72 to 144 atoms): 43 to 769 s each on 16 vCPUs (AMD EPYC, Intel Xeon).", "r²SCAN+rVV10 single point of a slab in our DFT code, 3 runs (144 atoms): 419 to 453 s each on 60 vCPUs (Intel Xeon).", "r²SCAN+rVV10 single point of a slab in our DFT code, 4 runs (72 atoms): 74 to 220 s each on 16 vCPUs (AMD EPYC, Intel Xeon)."]}